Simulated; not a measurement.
{"material": "P4/mmm NbRu(110) on Cm B₄C(010)", "family": "metals on semiconductors and insulators", "design": {"substrate": "B4C", "film": "NbRu", "fit": 1}, "method": "One abrupt interface between two stoichiometric slabs in vacuum, at 0 K, with the film strained to the substrate. Indices are on the axes of each space group's standard setting. Each crystal was relaxed beforehand in r²SCAN+rVV10 in VASP. The learned potential PET-MAD ranked its faces and endings, and with D3 chose the arrangement, and but for magnetic metals and some other magnets set the film's thinning and inner displacements and each slab's far face, which DFT holds as they are. r²SCAN+rVV10 in our DFT code (PAW, 480 eV, dipole correction) relaxed up to 6 Å on each side of the interface, and the same atoms of each slab alone, for up to three pairs of endings. The values are those of the pair with the highest work of separation less the cost of its two cuts, which is the potential's less what the bare slabs gain in DFT. Band edges are those of the unstrained bulk crystals in HSE06, plus any spin–orbit shift from r²SCAN in VASP, lined up by the atoms' potentials in each slab's middle, and followed to the interface along any field there.", "check_against_measurements": {"summary": "The barriers were compared with published measurements on 249 pairs, whatever face was measured and with a pair's two barriers related by its measured gap, and were 0.45 eV off for electrons and 0.53 for holes (root mean square), with the largest misses on wide gaps. Their differences between two substrates under one metal beat predicting none, though for electrons only narrowly without the gaps of over 5 eV, but those between two metals on one substrate didn't: they were 0.44 eV off against 0.38, though 70% of those measured at 0.2 eV or more had the right sign. The works were compared with those of 62 pairs, mostly from liquid drops on ceramics or glass and then raised by 28% (the median by which the solid metals' calculated surface energies exceed their liquids' measured surface tensions), and were 0.76 J/m² too high on average, most of all on nitrides, SiC and diamond, and their differences were worse than predicting none (1.04 against 0.54 J/m²). The dipole is unchecked. Where two metals' barriers were calculated to differ by 0.65 eV or more, the measured difference was typically a third of that, so a ranking of metals is the calculation's, and may not hold in real contacts. The 25 electron barriers that were calculated at 0.6 eV or less, with 1.5 eV or more for holes, were 0.5 eV too low on average. About a fifth of the library was added after this comparison: most of its magnets, ordered alloys and semimetals, every crystal of over 24 atoms, and those with Pr, Nd or a noble gas. Eleven electron barriers with those metals, seven of them Cr's, were then 0.77 eV off, or 0.43 without Cr on BN, which was 2.2 eV too low. Three more were stopped unfinished.", "properties": {"electron barrier": {"bar": "missed, with an error in a change of substrate of 0.63 eV, against a bar of 0.40 and 1.31 for predicting no change", "least_change_taken_as_resolved": "0.65 eV"}, "hole barrier": {"bar": "missed, with an error in a change of substrate of 0.80 eV, against a bar of 0.40 and 1.71 for predicting no change", "least_change_taken_as_resolved": "0.8 eV"}}, "failed": {"a barrier's change between two metals on one substrate": "an error of 0.44 eV, against a bar of 0.40 and 0.38 for predicting no change", "work of separation": "an error in a change of 1.04 J/m², against a bar of 0.45 and 0.54 for predicting no change"}}, "known_limit": "Against measurements of liquid metals on crystals with a gap, this method's works of separation did worse than predicting no change. They are those of ideal, clean faces, and can be many times the measured ones, above all on diamond, SiC and nitrides.", "warnings": ["B₄C is a small ordered cell, which stands for a crystal whose mixed atoms are usually disordered. Its gap and band edges may differ from a random one's by a few tenths of an eV.", "Real boron carbide's gap is much narrower than any ordered cell's.", "Nothing tests how far the two crystals would react in time, or whether this interface could be grown. Other faces, endings or oxygen contents can give very different values."], "caution": "Some of these results are doubtful; see the notes after them.", "substrate": {"formula": "B4C", "space_group": "Cm", "lattice_lengths_A": [8.747, 5.592, 5.041], "face": "(010)", "cells_in_the_ending": 1, "outer_planes_before_relaxing": "B₂, B₂ at 0.5 Å, B₄C₃ at 1.4 Å, B₂ at 2.3 Å", "on_the_relaxed_bare_face": "each element's outermost atom lies at a depth of 0.0 Å for B and 1.3 Å for C", "hse06_gap_eV": 3.78, "r2scan_rvv10_gap_without_spin_orbit_coupling_eV": 3.19, "spin_orbit_coupling_included": false, "bare_ionisation_energy_eV": 6.05, "bare_electron_affinity_eV": 2.27}, "film": {"formula": "NbRu", "space_group": "P4/mmm", "lattice_lengths_A": [3.039, 3.039, 3.399], "face": "(110)", "cells_in_the_ending": 1, "outer_planes_before_relaxing": "NbRu, NbRu at 2.1 Å", "on_the_relaxed_bare_face": "each element's outermost atom lies at a depth of 0.0 Å for Nb and 0.3 Å for Ru", "note": "The lattice lengths are the unstrained crystal's, and the bare levels the strained film's.", "bare_work_function_eV": 4.51}, "fit": "8 cells of NbRu(110) on 3 of B₄C(010), with [1-12] along [101], in 115.9 Å² and 366 atoms; the film is strained by +3.9% and −4.5% in the plane and +1.1% along its normal", "values": {"electron_barrier_eV": 2.24, "hole_barrier_eV": 1.55, "work_of_separation_J_per_m2": 4.78, "shortest_distance_across_A": 2.06, "interface_dipole_eV": 0.0}, "standard_errors": {}, "definitions": {"electron_barrier_eV": "The substrate's conduction edge less the Fermi level.", "hole_barrier_eV": "The Fermi level less the substrate's valence edge.", "work_of_separation_J_per_m2": "The energy to part the interface into two relaxed slabs, with the film still strained.", "shortest_distance_across_A": "The shortest distance between an atom of the substrate and one of the film.", "interface_dipole_eV": "How far joining raises the film's levels against the substrate's, from where a common vacuum level puts them."}, "search": ["the learned potential PET-MAD, with D3's dispersion, relaxed 32 placings of 2 pairs of endings, and has a work of separation of 4.94 J/m² for this one", "B₄C ends, before relaxing and in one cell of its face, in B₂, B₂ at 0.5 Å, B₄C₃ at 1.4 Å, B₂ at 2.3 Å", "NbRu ends, before relaxing and in one cell of its face, in NbRu, NbRu at 2.1 Å"], "other_endings": ["in the same DFT with B₄C ending in B, B₂ at 0.5 Å, B at 1.0 Å, B₄C₃ at 1.9 Å (the cut goes through a plane of B₂, and leaves it partly filled, with B), which ranks 0.81 J/m² behind: electron barrier 2.12 eV, hole barrier 1.66 eV, dipole +0.05 eV and work of separation 3.62 J/m², with a bare ionisation energy of 6.12 eV for B₄C and Ru–B nearest across (its joined cell's furthest atom, of Nb, moved 2.36 Å; less sure, for states deep in a bare slab's gap, a rearranged joined cell and the start of a reaction or of mixing)"], "bonding": "shortest distance across 2.06 Å (Nb–C, the film's atom first); contacts within 1.17 times their covalent radii and 0.7 Å of both atoms' shortest: Nb–C 5.2 per nm² at 2.06–2.18 Å, Ru–B 15.5 per nm² at 2.08–2.68 Å, Nb–B 21.6 per nm² at 2.30–2.85 Å", "structure": {"cell_A": [[0.831, 7.666, 0.0], [-15.124, 0.0, 0.0], [0.0, 0.0, 43.2]], "symbols": "B B B B B B B B C C C B B B B B B B B B B B B C C C B B B B B B B B B B B B C C C B B B B B B B B B B B B C C C B B B B B B B B B B B B C C C B B B B B B B B B B B B C C C B B B B B B B B B B B B C C C B B B B B B B B B B B B C C C B B B B B B B B B B B B C C C B B B B B B B B B B B B C C C B B B B B B B B B B B B C C C B B B B B B B B B B B B C C C B B B B B B B B B B B B C C C B B B B B B B B B B B B C C C B B B B B B B B B B B B C C C B B B B B B B B B B B B C C C B B B B B B B B B B B B C C C B B B B B B B B B B B B C C C B B B B Nb Ru Nb Ru Nb Ru Nb Ru Nb Ru Nb Ru Nb Ru Nb Ru Nb Ru Nb Ru Nb Ru Nb Ru Nb Ru Nb Ru Nb Ru Nb Ru Nb Ru Nb Ru Nb Ru Nb Ru Nb Ru Nb Ru Nb Ru Nb Ru Nb Ru Nb Ru Nb Ru Nb Ru Nb Ru Nb Ru Nb Ru Nb Ru Nb Ru Nb Ru Nb Ru Nb Ru Nb Ru Nb Ru Nb Ru Nb Ru Nb Ru Nb Ru Nb Ru Nb Ru Nb Ru Nb Ru Nb Ru Nb Ru", "substrate_atoms": 270, "positions_from_the_learned_potential_A": [[-7.08, 4.87, 7.13], [-5.67, 5.7, 7.12], [-5.67, 4.17, 7.66], [-7.07, 6.41, 7.67], [-7.19, 3.76, 8.43], [-4.58, 5.27, 8.44], [-5.52, 6.82, 8.42], [-6.78, 1.48, 8.18], [-8.02, 5.3, 8.46], [-5.77, 0.56, 8.54], [-7.81, 2.39, 8.54], [-7.11, 6.59, 9.38], [-5.62, 4.01, 9.38], [-5.0, 1.02, 9.79], [-8.55, 1.91, 9.8], [-5.61, 5.76, 9.87], [-7.12, 4.85, 9.88], [-8.56, 0.2, 10.34], [-5.0, 2.72, 10.35], [-5.05, 0.01, 11.24], [-7.54, 1.41, 11.24], [-8.51, 2.93, 11.24], [-8.91, 5.32, 11.29], [-5.9, 1.5, 11.25], [-7.83, 4.38, 11.24], [-4.94, 6.26, 11.24], [-5.01, 2.73, 12.14], [-8.55, 0.19, 12.15], [-7.11, 4.85, 12.6], [-5.61, 5.76, 12.61], [-8.55, 1.92, 12.66], [-5.0, 1.02, 12.68], [-5.62, 4.02, 13.13], [-7.12, 6.57, 13.14], [-7.15, 3.83, 14.04], [-4.61, 5.25, 14.04], [-5.58, 6.77, 14.04], [-6.82, 1.49, 14.04], [-8.0, 5.34, 14.04], [-5.73, 0.56, 14.04], [-7.89, 2.44, 14.04], [-7.12, 6.57, 14.94], [-5.62, 4.02, 14.94], [-5.0, 1.02, 15.39], [-8.55, 1.92, 15.41], [-5.61, 5.76, 15.46], [-7.11, 4.85, 15.47], [-8.55, 0.19, 15.92], [-5.01, 2.73, 15.93], [-4.21, 7.66, 16.83], [-7.55, 1.42, 16.83], [-8.51, 2.94, 16.83], [-8.93, 5.32, 16.83], [-5.9, 1.51, 16.83], [-7.84, 4.39, 16.83], [-4.95, 6.27, 16.83], [-5.01, 2.73, 17.73], [-8.55, 0.19, 17.74], [-7.11, 4.85, 18.19], [-5.61, 5.76, 18.2], [-8.55, 1.92, 18.25], [-5.0, 1.02, 18.27], [-5.62, 4.02, 18.72], [-7.12, 6.57, 18.73], [-7.15, 3.83, 19.63], [-4.61, 5.23, 19.64], [-5.57, 6.74, 19.64], [-6.8, 1.47, 19.58], [-8.0, 5.32, 19.65], [-5.73, 0.53, 19.61], [-7.88, 2.42, 19.63], [-7.1, 6.53, 20.53], [-5.63, 4.0, 20.54], [-5.01, 0.98, 20.94], [-8.54, 1.9, 20.98], [-5.59, 5.71, 21.1], [-7.09, 4.83, 21.1], [-8.55, 0.14, 21.5], [-5.05, 2.69, 21.51], [-4.15, 7.52, 22.33], [-7.54, 1.32, 22.39], [-8.52, 2.95, 22.38], [-8.91, 5.3, 22.73], [-5.91, 1.41, 22.35], [-7.86, 4.36, 22.38], [-4.83, 6.14, 22.41], [-5.04, 2.58, 23.3], [-8.56, 0.16, 23.37], [-8.54, 1.89, 23.73], [-4.93, 0.9, 23.68], [-2.04, 4.87, 7.13], [-0.63, 5.7, 7.12], [-0.63, 4.17, 7.66], [-2.03, 6.41, 7.67], [-2.15, 3.76, 8.43], [0.46, 5.27, 8.44], [-0.48, 6.82, 8.42], [-1.74, 1.48, 8.18], [-2.98, 5.3, 8.46], [-0.73, 0.56, 8.54], [-2.77, 2.39, 8.54], [-2.07, 6.59, 9.38], [-0.58, 4.01, 9.38], [0.04, 1.02, 9.79], [-3.51, 1.91, 9.8], [-0.56, 5.76, 9.87], [-2.08, 4.85, 9.88], [-3.52, 0.2, 10.34], [0.04, 2.72, 10.35], [-0.0, 0.01, 11.24], [-2.5, 1.41, 11.24], [-3.47, 2.93, 11.24], [-3.87, 5.32, 11.29], [-0.86, 1.5, 11.25], [-2.79, 4.38, 11.24], [0.1, 6.26, 11.24], [0.03, 2.73, 12.14], [-3.51, 0.19, 12.15], [-2.07, 4.85, 12.6], [-0.57, 5.76, 12.61], [-3.51, 1.92, 12.66], [0.04, 1.02, 12.68], [-0.58, 4.02, 13.13], [-2.08, 6.57, 13.14], [-2.11, 3.83, 14.04], [0.43, 5.25, 14.04], [-0.54, 6.77, 14.04], [-1.78, 1.49, 14.04], [-2.96, 5.34, 14.04], [-0.69, 0.56, 14.04], [-2.85, 2.44, 14.04], [-2.08, 6.57, 14.94], [-0.58, 4.02, 14.94], [0.04, 1.02, 15.39], [-3.51, 1.92, 15.41], [-0.57, 5.76, 15.46], [-2.07, 4.85, 15.47], [-3.51, 0.19, 15.92], [0.03, 2.73, 15.93], [0.83, 7.66, 16.83], [-2.51, 1.42, 16.83], [-3.47, 2.94, 16.83], [-3.89, 5.32, 16.83], [-0.86, 1.51, 16.83], [-2.8, 4.39, 16.83], [0.09, 6.27, 16.83], [0.03, 2.73, 17.73], [-3.51, 0.19, 17.74], [-2.07, 4.85, 18.19], [-0.57, 5.76, 18.2], [-3.51, 1.92, 18.25], [0.04, 1.02, 18.27], [-0.58, 4.02, 18.72], [-2.08, 6.57, 18.73], [-2.11, 3.84, 19.62], [0.43, 5.27, 19.64], [-0.53, 6.76, 19.62], [-1.77, 1.49, 19.56], [-2.97, 5.31, 19.63], [-0.69, 0.56, 19.6], [-2.84, 2.44, 19.62], [-2.07, 6.52, 20.49], [-0.58, 4.06, 20.51], [0.04, 1.08, 20.93], [-3.52, 1.88, 20.94], [-0.57, 5.77, 21.06], [-2.06, 4.83, 21.07], [-3.49, 0.13, 21.4], [0.01, 2.81, 21.46], [-15.11, 0.03, 22.33], [-2.48, 1.36, 22.29], [-3.46, 2.89, 22.37], [-3.84, 5.15, 22.89], [-0.87, 1.57, 22.29], [-2.77, 4.28, 22.36], [0.04, 6.36, 22.39], [-0.04, 2.84, 23.28], [-3.44, 0.16, 23.2], [-3.42, 1.82, 23.72], [0.04, 1.1, 23.68], [-12.12, 4.87, 7.13], [-10.71, 5.7, 7.12], [-10.72, 4.17, 7.66], [-12.11, 6.41, 7.67], [-12.23, 3.76, 8.43], [-9.62, 5.27, 8.44], [-10.57, 6.82, 8.42], [-11.82, 1.48, 8.18], [-13.07, 5.3, 8.46], [-10.82, 0.56, 8.54], [-12.85, 2.39, 8.54], [-12.15, 6.59, 9.38], [-10.66, 4.01, 9.38], [-10.04, 1.02, 9.79], [-13.59, 1.91, 9.8], [-10.65, 5.76, 9.87], [-12.16, 4.85, 9.88], [-13.6, 0.2, 10.34], [-10.05, 2.72, 10.35], [-10.09, 0.01, 11.24], [-12.58, 1.41, 11.24], [-13.55, 2.93, 11.24], [-13.95, 5.32, 11.29], [-10.94, 1.5, 11.25], [-12.87, 4.38, 11.24], [-9.98, 6.26, 11.24], [-10.05, 2.73, 12.14], [-13.59, 0.19, 12.15], [-12.15, 4.85, 12.6], [-10.65, 5.76, 12.61], [-13.59, 1.92, 12.66], [-10.04, 1.02, 12.68], [-10.66, 4.02, 13.13], [-12.16, 6.57, 13.14], [-12.19, 3.83, 14.04], [-9.66, 5.25, 14.04], [-10.62, 6.77, 14.04], [-11.86, 1.49, 14.04], [-13.04, 5.34, 14.04], [-10.78, 0.56, 14.04], [-12.93, 2.44, 14.04], [-12.16, 6.57, 14.94], [-10.66, 4.02, 14.94], [-10.04, 1.02, 15.39], [-13.59, 1.92, 15.41], [-10.65, 5.76, 15.46], [-12.15, 4.85, 15.47], [-13.59, 0.19, 15.92], [-10.05, 2.73, 15.93], [-9.25, 7.66, 16.83], [-12.59, 1.42, 16.83], [-13.56, 2.94, 16.83], [-13.97, 5.32, 16.83], [-10.94, 1.51, 16.83], [-12.88, 4.39, 16.83], [-9.99, 6.27, 16.83], [-10.05, 2.73, 17.73], [-13.59, 0.19, 17.74], [-12.15, 4.85, 18.19], [-10.65, 5.76, 18.2], [-13.59, 1.92, 18.25], [-10.04, 1.02, 18.27], [-10.66, 4.02, 18.72], [-12.16, 6.57, 18.73], [-12.2, 3.87, 19.64], [-9.65, 5.25, 19.65], [-10.61, 6.76, 19.63], [-11.84, 1.5, 19.58], [-13.06, 5.35, 19.62], [-10.77, 0.55, 19.62], [-12.91, 2.46, 19.6], [-12.15, 6.59, 20.5], [-10.69, 4.05, 20.55], [-10.05, 1.02, 20.96], [-13.59, 1.99, 20.95], [-10.68, 5.76, 21.08], [-12.2, 4.91, 21.08], [-13.57, 0.24, 21.45], [-10.07, 2.76, 21.5], [-9.25, 7.61, 22.38], [-12.57, 1.48, 22.35], [-13.6, 3.07, 22.35], [-14.02, 5.52, 23.04], [-10.95, 1.55, 22.35], [-12.98, 4.52, 22.39], [-9.98, 6.24, 22.41], [-10.08, 2.74, 23.32], [-13.54, 0.31, 23.24], [-13.61, 2.01, 23.7], [-10.14, 1.03, 23.7], [-4.54, 1.89, 36.08], [-3.33, 4.29, 35.89], [-6.53, 0.93, 33.88], [-5.33, 3.32, 33.88], [-4.54, 1.88, 31.66], [-7.32, 2.36, 31.67], [-6.38, 1.08, 29.5], [-5.4, 3.55, 29.47], [-4.47, 2.24, 27.21], [-7.29, 2.53, 27.35], [-6.65, 1.36, 25.06], [-5.43, 3.79, 25.13], [-10.1, 2.85, 36.08], [-8.9, 5.25, 35.89], [-12.1, 1.88, 33.88], [-10.89, 4.28, 33.88], [-10.11, 2.84, 31.66], [-12.89, 3.32, 31.67], [-12.08, 1.89, 29.53], [-11.04, 4.46, 29.45], [-10.13, 2.88, 27.52], [-12.86, 3.21, 27.36], [-12.08, 1.23, 25.23], [-10.57, 3.87, 25.25], [-6.11, 4.76, 36.08], [-4.91, 7.16, 35.89], [-8.11, 3.8, 33.88], [-6.91, 6.2, 33.88], [-6.12, 4.76, 31.66], [-8.9, 5.24, 31.67], [-8.18, 3.84, 29.55], [-6.84, 6.24, 29.51], [-6.21, 4.96, 27.21], [-8.9, 5.26, 27.3], [-8.02, 4.05, 24.57], [-7.05, 6.56, 25.21], [-0.55, 3.8, 36.08], [0.66, 6.2, 35.89], [-2.54, 2.84, 33.88], [-1.34, 5.24, 33.88], [-0.55, 3.8, 31.66], [-3.34, 4.28, 31.67], [-2.62, 2.77, 29.39], [-1.31, 5.04, 29.5], [-0.74, 3.68, 27.18], [-3.56, 4.62, 27.22], [-2.62, 3.89, 24.5], [-0.3, 4.73, 24.9], [-11.68, 5.72, 36.08], [-11.31, 0.45, 35.89], [-13.68, 4.76, 33.88], [-12.47, 7.15, 33.88], [-11.69, 5.72, 31.66], [0.65, 6.2, 31.67], [-13.7, 4.7, 29.38], [-12.52, 7.11, 29.51], [-11.71, 5.76, 26.9], [0.58, 6.0, 27.34], [-12.83, 4.17, 24.47], [-13.11, 6.78, 25.03], [-7.69, 7.64, 36.08], [-7.32, 2.37, 35.89], [-9.69, 6.68, 33.88], [-9.32, 1.4, 33.88], [-7.7, 7.63, 31.66], [-11.31, 0.45, 31.67], [-9.72, 6.65, 29.51], [-9.15, 1.31, 29.57], [-7.66, 7.66, 27.4], [-11.23, 0.36, 27.49], [-9.73, 6.5, 24.57], [-9.34, 1.42, 25.63], [-2.13, 6.68, 36.08], [-1.75, 1.41, 35.89], [-4.12, 5.72, 33.88], [-3.75, 0.45, 33.88], [-2.13, 6.68, 31.66], [-4.91, 7.15, 31.67], [-4.03, 5.82, 29.45], [-3.74, 0.42, 29.45], [-2.05, 6.53, 26.99], [-4.94, 7.4, 27.31], [-4.47, 6.32, 24.7], [-3.71, 0.68, 25.49], [-14.09, 0.93, 36.08], [-12.88, 3.33, 35.89], [-0.14, 7.63, 33.88], [0.24, 2.36, 33.88], [-14.1, 0.93, 31.66], [-1.76, 1.4, 31.67], [-0.24, 7.52, 29.42], [0.25, 2.28, 29.52], [-14.11, 0.72, 27.33], [-1.71, 1.26, 27.41], [-0.63, 7.12, 24.32], [-14.82, 2.1, 25.5]], "relaxed_positions_A": [[-7.08, 4.87, 7.13], [-5.67, 5.7, 7.12], [-5.67, 4.17, 7.66], [-7.07, 6.41, 7.67], [-7.19, 3.76, 8.43], [-4.58, 5.27, 8.44], [-5.52, 6.82, 8.42], [-6.78, 1.48, 8.18], [-8.02, 5.3, 8.46], [-5.77, 0.56, 8.54], [-7.81, 2.39, 8.54], [-7.11, 6.59, 9.38], [-5.62, 4.01, 9.38], [-5.0, 1.02, 9.79], [-8.55, 1.91, 9.8], [-5.61, 5.76, 9.87], [-7.12, 4.85, 9.88], [-8.56, 0.2, 10.34], [-5.0, 2.72, 10.35], [-5.05, 0.01, 11.24], [-7.54, 1.41, 11.24], [-8.51, 2.93, 11.24], [-8.91, 5.32, 11.29], [-5.9, 1.5, 11.25], [-7.83, 4.38, 11.24], [-4.94, 6.26, 11.24], [-5.01, 2.73, 12.14], [-8.55, 0.19, 12.15], [-7.11, 4.85, 12.6], [-5.61, 5.76, 12.61], [-8.55, 1.92, 12.66], [-5.0, 1.02, 12.68], [-5.62, 4.02, 13.13], [-7.12, 6.57, 13.14], [-7.15, 3.83, 14.04], [-4.61, 5.25, 14.04], [-5.58, 6.77, 14.04], [-6.82, 1.49, 14.04], [-8.0, 5.34, 14.04], [-5.73, 0.56, 14.04], [-7.89, 2.44, 14.04], [-7.12, 6.57, 14.94], [-5.62, 4.02, 14.94], [-5.0, 1.02, 15.39], [-8.55, 1.92, 15.41], [-5.61, 5.76, 15.46], [-7.11, 4.85, 15.47], [-8.55, 0.19, 15.92], [-5.01, 2.73, 15.93], [-4.21, 7.66, 16.83], [-7.55, 1.42, 16.83], [-8.51, 2.94, 16.83], [-8.93, 5.32, 16.83], [-5.9, 1.51, 16.83], [-7.84, 4.39, 16.83], [-4.95, 6.27, 16.83], [-5.01, 2.73, 17.73], [-8.55, 0.19, 17.74], [-7.11, 4.85, 18.19], [-5.61, 5.76, 18.2], [-8.55, 1.92, 18.25], [-5.0, 1.02, 18.27], [-5.62, 4.02, 18.72], [-7.12, 6.57, 18.73], [-7.15, 3.83, 19.63], [-4.61, 5.24, 19.65], [-5.58, 6.75, 19.64], [-6.82, 1.48, 19.6], [-8.01, 5.33, 19.63], [-5.74, 0.54, 19.61], [-7.88, 2.43, 19.62], [-7.11, 6.53, 20.53], [-5.64, 4.01, 20.54], [-5.0, 0.98, 20.94], [-8.54, 1.89, 20.98], [-5.59, 5.71, 21.1], [-7.14, 4.84, 21.09], [-8.57, 0.13, 21.49], [-5.04, 2.71, 21.5], [-4.17, 7.53, 22.34], [-7.55, 1.34, 22.37], [-8.51, 2.93, 22.39], [-8.88, 5.32, 23.12], [-5.91, 1.4, 22.34], [-7.87, 4.37, 22.4], [-4.88, 6.15, 22.46], [-5.12, 2.58, 23.25], [-8.55, 0.15, 23.31], [-8.52, 1.86, 23.78], [-5.02, 0.9, 23.73], [-2.04, 4.87, 7.13], [-0.63, 5.7, 7.12], [-0.63, 4.17, 7.66], [-2.03, 6.41, 7.67], [-2.15, 3.76, 8.43], [0.46, 5.27, 8.44], [-0.48, 6.82, 8.42], [-1.74, 1.48, 8.18], [-2.98, 5.3, 8.46], [-0.73, 0.56, 8.54], [-2.77, 2.39, 8.54], [-2.07, 6.59, 9.38], [-0.58, 4.01, 9.38], [0.04, 1.02, 9.79], [-3.51, 1.91, 9.8], [-0.56, 5.76, 9.87], [-2.08, 4.85, 9.88], [-3.52, 0.2, 10.34], [0.04, 2.72, 10.35], [-0.0, 0.01, 11.24], [-2.5, 1.41, 11.24], [-3.47, 2.93, 11.24], [-3.87, 5.32, 11.29], [-0.86, 1.5, 11.25], [-2.79, 4.38, 11.24], [0.1, 6.26, 11.24], [0.03, 2.73, 12.14], [-3.51, 0.19, 12.15], [-2.07, 4.85, 12.6], [-0.57, 5.76, 12.61], [-3.51, 1.92, 12.66], [0.04, 1.02, 12.68], [-0.58, 4.02, 13.13], [-2.08, 6.57, 13.14], [-2.11, 3.83, 14.04], [0.43, 5.25, 14.04], [-0.54, 6.77, 14.04], [-1.78, 1.49, 14.04], [-2.96, 5.34, 14.04], [-0.69, 0.56, 14.04], [-2.85, 2.44, 14.04], [-2.08, 6.57, 14.94], [-0.58, 4.02, 14.94], [0.04, 1.02, 15.39], [-3.51, 1.92, 15.41], [-0.57, 5.76, 15.46], [-2.07, 4.85, 15.47], [-3.51, 0.19, 15.92], [0.03, 2.73, 15.93], [0.83, 7.66, 16.83], [-2.51, 1.42, 16.83], [-3.47, 2.94, 16.83], [-3.89, 5.32, 16.83], [-0.86, 1.51, 16.83], [-2.8, 4.39, 16.83], [0.09, 6.27, 16.83], [0.03, 2.73, 17.73], [-3.51, 0.19, 17.74], [-2.07, 4.85, 18.19], [-0.57, 5.76, 18.2], [-3.51, 1.92, 18.25], [0.04, 1.02, 18.27], [-0.58, 4.02, 18.72], [-2.08, 6.57, 18.73], [-2.11, 3.85, 19.63], [0.43, 5.27, 19.64], [-0.54, 6.77, 19.63], [-1.79, 1.49, 19.6], [-2.97, 5.34, 19.64], [-0.7, 0.56, 19.62], [-2.85, 2.44, 19.62], [-2.06, 6.55, 20.52], [-0.58, 4.06, 20.53], [0.02, 1.06, 20.96], [-3.5, 1.91, 20.98], [-0.56, 5.77, 21.09], [-2.08, 4.85, 21.1], [-3.5, 0.15, 21.46], [0.01, 2.81, 21.5], [-15.11, -0.01, 22.36], [-2.49, 1.42, 22.37], [-3.48, 2.93, 22.42], [-3.91, 5.11, 23.03], [-0.86, 1.55, 22.34], [-2.79, 4.36, 22.42], [0.06, 6.31, 22.43], [-0.01, 2.81, 23.32], [-3.45, 0.22, 23.24], [-3.53, 1.88, 23.86], [0.03, 1.07, 23.7], [-12.12, 4.87, 7.13], [-10.71, 5.7, 7.12], [-10.72, 4.17, 7.66], [-12.11, 6.41, 7.67], [-12.23, 3.76, 8.43], [-9.62, 5.27, 8.44], [-10.57, 6.82, 8.42], [-11.82, 1.48, 8.18], [-13.07, 5.3, 8.46], [-10.82, 0.56, 8.54], [-12.85, 2.39, 8.54], [-12.15, 6.59, 9.38], [-10.66, 4.01, 9.38], [-10.04, 1.02, 9.79], [-13.59, 1.91, 9.8], [-10.65, 5.76, 9.87], [-12.16, 4.85, 9.88], [-13.6, 0.2, 10.34], [-10.05, 2.72, 10.35], [-10.09, 0.01, 11.24], [-12.58, 1.41, 11.24], [-13.55, 2.93, 11.24], [-13.95, 5.32, 11.29], [-10.94, 1.5, 11.25], [-12.87, 4.38, 11.24], [-9.98, 6.26, 11.24], [-10.05, 2.73, 12.14], [-13.59, 0.19, 12.15], [-12.15, 4.85, 12.6], [-10.65, 5.76, 12.61], [-13.59, 1.92, 12.66], [-10.04, 1.02, 12.68], [-10.66, 4.02, 13.13], [-12.16, 6.57, 13.14], [-12.19, 3.83, 14.04], [-9.66, 5.25, 14.04], [-10.62, 6.77, 14.04], [-11.86, 1.49, 14.04], [-13.04, 5.34, 14.04], [-10.78, 0.56, 14.04], [-12.93, 2.44, 14.04], [-12.16, 6.57, 14.94], [-10.66, 4.02, 14.94], [-10.04, 1.02, 15.39], [-13.59, 1.92, 15.41], [-10.65, 5.76, 15.46], [-12.15, 4.85, 15.47], [-13.59, 0.19, 15.92], [-10.05, 2.73, 15.93], [-9.25, 7.66, 16.83], [-12.59, 1.42, 16.83], [-13.56, 2.94, 16.83], [-13.97, 5.32, 16.83], [-10.94, 1.51, 16.83], [-12.88, 4.39, 16.83], [-9.99, 6.27, 16.83], [-10.05, 2.73, 17.73], [-13.59, 0.19, 17.74], [-12.15, 4.85, 18.19], [-10.65, 5.76, 18.2], [-13.59, 1.92, 18.25], [-10.04, 1.02, 18.27], [-10.66, 4.02, 18.72], [-12.16, 6.57, 18.73], [-12.2, 3.85, 19.63], [-9.66, 5.25, 19.64], [-10.62, 6.77, 19.63], [-11.87, 1.49, 19.6], [-13.05, 5.35, 19.62], [-10.78, 0.56, 19.61], [-12.93, 2.45, 19.62], [-12.14, 6.58, 20.52], [-10.68, 4.04, 20.54], [-10.05, 1.01, 20.96], [-13.6, 1.96, 20.97], [-10.64, 5.74, 21.08], [-12.2, 4.9, 21.09], [-13.57, 0.2, 21.49], [-10.06, 2.76, 21.5], [-9.26, 7.6, 22.37], [-12.58, 1.47, 22.36], [-13.59, 3.04, 22.37], [-14.04, 5.45, 23.2], [-10.95, 1.53, 22.34], [-12.98, 4.5, 22.4], [-9.96, 6.2, 22.42], [-10.08, 2.73, 23.29], [-13.52, 0.27, 23.28], [-13.59, 1.98, 23.75], [-10.15, 1.0, 23.72], [-4.64, 1.65, 36.1], [-3.44, 4.05, 35.91], [-6.64, 0.69, 33.9], [-5.44, 3.08, 33.9], [-4.65, 1.65, 31.68], [-7.43, 2.12, 31.69], [-6.43, 0.8, 29.46], [-5.59, 3.31, 29.5], [-4.63, 1.73, 27.27], [-7.55, 2.36, 27.51], [-6.66, 1.29, 25.41], [-4.91, 3.66, 25.05], [-10.21, 2.61, 36.1], [-9.0, 5.01, 35.91], [-12.21, 1.65, 33.9], [-11.0, 4.04, 33.9], [-10.22, 2.6, 31.68], [-13.0, 3.08, 31.69], [-12.19, 1.65, 29.46], [-11.12, 4.17, 29.54], [-10.39, 2.74, 27.47], [-13.13, 3.29, 27.38], [-12.09, 1.38, 25.46], [-10.2, 3.99, 25.06], [-6.22, 4.52, 36.1], [-5.02, 6.93, 35.91], [-8.22, 3.56, 33.9], [-7.01, 5.96, 33.9], [-6.23, 4.52, 31.68], [-9.01, 5.0, 31.69], [-8.32, 3.61, 29.52], [-6.96, 5.97, 29.57], [-6.19, 4.55, 27.11], [-8.95, 5.08, 27.4], [-7.48, 3.95, 24.42], [-7.69, 6.41, 25.01], [-0.66, 3.57, 36.1], [0.55, 5.97, 35.91], [-2.65, 2.6, 33.9], [-1.45, 5.0, 33.9], [-0.66, 3.56, 31.68], [-3.44, 4.04, 31.69], [-2.86, 2.5, 29.44], [-1.46, 4.96, 29.56], [-0.8, 3.47, 27.32], [-3.39, 4.13, 27.39], [-2.33, 3.96, 24.49], [-0.03, 4.63, 25.11], [-11.79, 5.48, 36.1], [-11.41, 0.22, 35.91], [-13.79, 4.52, 33.9], [-12.58, 6.92, 33.9], [-11.79, 5.48, 31.68], [0.55, 5.96, 31.69], [-13.81, 4.52, 29.48], [-12.51, 6.83, 29.54], [-11.81, 5.5, 27.04], [0.54, 5.92, 27.43], [-12.55, 4.1, 24.37], [-13.05, 6.69, 25.13], [-7.8, 7.4, 36.1], [-7.43, 2.13, 35.91], [-9.8, 6.44, 33.9], [-9.42, 1.17, 33.9], [-7.81, 7.4, 31.68], [-11.42, 0.21, 31.69], [-9.77, 6.43, 29.48], [-9.3, 1.07, 29.61], [-7.57, 7.4, 27.39], [-11.22, 0.06, 27.47], [-10.46, 6.46, 24.45], [-9.41, 1.33, 25.68], [-2.23, 6.44, 36.1], [-1.86, 1.18, 35.91], [-4.23, 5.48, 33.9], [-3.86, 0.21, 33.9], [-2.24, 6.44, 31.68], [-5.02, 6.92, 31.69], [-4.22, 5.46, 29.47], [-3.7, -0.02, 29.47], [-2.12, 6.27, 27.1], [-4.87, 6.87, 27.39], [-5.22, 6.16, 24.61], [-3.87, 0.07, 25.37], [-14.2, 0.69, 36.1], [-12.99, 3.09, 35.91], [-0.24, 7.4, 33.9], [0.13, 2.13, 33.9], [-14.2, 0.69, 31.68], [-1.86, 1.17, 31.69], [-0.21, 7.4, 29.44], [0.01, 2.19, 29.57], [-14.09, 0.63, 27.44], [-1.83, 1.01, 27.37], [-0.57, 6.99, 24.4], [-14.9, 1.94, 25.58]], "largest_force_eV_per_A": 0.056}, "notes_on_the_results": {"warnings": ["Alone, the slab of B₄C has states deep in its gap, as a face that isn't fully reconstructed does. Its bare levels, the dipole and the work may therefore be far from a real surface's, and so may the line-up where the crystals hardly bond.", "The joined cell has rearranged, moving an atom of Nb in NbRu by 1.5 Å, and another search could end elsewhere."]}, "run_times": ["structure search with the learned potential PET-MAD and D3 (366 atoms): 2,053 s on 16 vCPUs (AMD EPYC).", "r²SCAN+rVV10 potentials and edges of a bulk crystal in our DFT code (15 atoms): 5 s on 16 vCPUs (AMD EPYC).", "HSE06 band edges of a bulk crystal in our DFT code (15 atoms): 6 s on 16 vCPUs (AMD EPYC).", "r²SCAN+rVV10 relaxation of a slab in our DFT code, 6 runs (96 to 366 atoms): 370 to 3,716 s each on 16 vCPUs (AMD EPYC, Intel Xeon).", "r²SCAN+rVV10 single point of a slab in our DFT code, 5 runs (96 to 366 atoms): 125 to 866 s each on 16 vCPUs (AMD EPYC, Intel Xeon)."]}